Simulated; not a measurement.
{"formula": "TiGeSe6", "space_group": "C2/m", "property": "Bader charges", "method": {"name": "r²SCAN+rVV10, with Bader's analysis of the density", "program": "our DFT code", "known_error": "In our tests on over 100 crystals, our DFT code's and VASP's mean charges of an element differed by 0.01 e in the median, and by about 0.3 e at most, in perchlorates, where our DFT code's match a calculation with all the electrons."}, "notes": ["Sites are numbered by element in the order of the structure's list, and are given only where an element's atoms differ by 0.05 e or more.", "A Bader charge is not an oxidation state: in a salt it's usually smaller, and in an alloy it also counts how the atoms share the space.", "Our own script averages the atoms' charges, and gives any maximum of the density on a bond between two like atoms of a non-metal or metalloid to those atoms."], "caution": "The crystal's structure or ground state is in some doubt; see the notes after the results.", "values": {"mean_charges_e": {"Ti": 1.61, "Ge": 0.62, "Se": -0.37}, "charges_of_unlike_sites_e": {"Se1": 0.01, "Se2": -0.49, "Se3": -0.34, "Se4": -0.13, "Se5": -0.59, "Se6": -0.69}, "mean_basin_volumes_Å3": {"Ti": 9.4, "Ge": 16.9, "Se": 26.9}}, "structure": {"cell": {"a": 13.291, "b": 3.571, "c": 16.373, "beta": 104.65}, "sites": [["Ti", "4i", 0.2408, 0, 0.2523], ["Ge", "4i", 0.2143, 0, 0.4056], ["Se", "4i", 0.1031, 0, 0.1057], ["Se", "4i", 0.1214, 0, 0.6683], ["Se", "4i", 0.1681, 0, 0.8185], ["Se", "4i", 0.3431, 0, 0.9814], ["Se", "4i", 0.374, 0, 0.5334], ["Se", "4i", 0.4056, 0, 0.7574]], "relaxed_in": "r²SCAN+rVV10", "starting_structure": "a guess, made by putting other elements into another crystal's structure, and relaxing or resizing it with learned potentials"}, "ground_state": {"method": "r²SCAN+rVV10", "program": "our DFT code", "energy_above_hull_meV_per_atom": 73, "magnetic_order": "none"}, "notes_on_the_results": {"notes": ["The remaining notes are on the crystal's structure and ground state.", "At its size, the gap in r²SCAN+rVV10 is typically 20 to 40% too narrow, by our tests, and can be under half the real one."]}, "run_times": {"this_property": ["Our DFT code, r²SCAN+rVV10 single point with Bader charges (16 atoms, 108 k-points): 25 s on 16 vCPUs (AMD EPYC)."]}}